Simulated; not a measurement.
{"material": "amorphous Al₃₄Sr₂₇Si₂₀Mg₁₉ oxide", "family": "silicate, aluminate and oxynitride glasses", "design": {"Al": 34, "Mg": 19, "Sr": 27, "La": 0, "Y": 0, "Sc": 0, "Ta": 0, "Ti": 0, "nitrogen": 0}, "nominal_atomic_percent": {"Al": 14.35, "Sr": 11.39, "Si": 8.44, "Mg": 8.02, "O": 57.81}, "method": "One small cell of this glass, which a learned potential quenched from the melt. r²SCAN in the DFT code relaxed the atoms without spin, in a cell whose volume the potential had set, and HSE06 was run on the result. A gap lies between a cell's highest filled and lowest empty levels at Γ, so tail and defect states count. The formation energy is from the elements' crystals and O₂ and N₂ molecules, with no correction. The quench is many orders of magnitude faster than any real melt's, and the glass has no hydrogen or pores, so a deposited film may be denser or lighter. This composition may crystallise or unmix when it is really melted.", "check_against_measurements": "None of these values has been checked against measurements.", "atoms_in_the_cell": {"Al": 12, "Mg": 6, "O": 47, "Si": 7, "Sr": 9}, "shows_crystalline_order": false, "formation_energy_ev_per_atom": -3.1, "r2scan_gap_ev": 3.527, "hse06_gap_ev": 4.56, "relaxation": {"converged": true, "steps": 5, "energy_change_ev": -0.073, "largest_force_left_ev_per_angstrom": 0.057}, "structure_from_the_learned_potential": {"cubic_cell_side_angstrom": 10.39, "positions_angstrom": {"Al": [[5.281, 7.048, 5.589], [6.188, 9.122, 0.46], [8.154, 3.213, 3.5], [7.341, 0.882, 8.776], [8.319, 1.116, 5.866], [2.784, 6.42, 7.266], [0.587, 8.316, 7.152], [5.509, 10.381, 6.297], [1.074, 8.193, 1.724], [6.927, 0.376, 3.345], [9.399, 8.989, 4.046], [1.753, 2.42, 0.035]], "Mg": [[4.035, 7.557, 2.401], [1.972, 0.114, 2.621], [5.638, 4.399, 6.87], [2.592, 3.605, 5.792], [0.73, 5.922, 9.392], [5.049, 4.769, 3.289]], "O": [[2.3, 2.328, 7.222], [9.342, 5.505, 5.092], [6.763, 6.016, 5.769], [4.479, 6.083, 6.881], [2.667, 6.589, 8.992], [6.127, 0.196, 9.815], [9.394, 4.693, 9.381], [2.355, 8.355, 2.927], [3.184, 1.05, 3.922], [4.759, 3.146, 8.158], [8.86, 0.04, 9.132], [0.873, 9.891, 8.0], [10.21, 7.19, 8.198], [9.96, 7.997, 2.579], [6.898, 9.663, 2.001], [4.705, 6.605, 3.996], [3.196, 1.668, 9.676], [1.176, 2.895, 4.572], [8.224, 2.701, 5.184], [5.624, 0.862, 4.598], [4.446, 3.306, 5.15], [1.649, 4.625, 2.723], [7.971, 7.493, 3.962], [7.308, 4.856, 3.466], [7.433, 1.878, 2.577], [4.197, 0.571, 7.354], [1.786, 5.21, 6.454], [5.607, 8.662, 6.172], [8.124, 10.268, 4.572], [9.708, 3.304, 2.663], [0.175, 10.371, 3.53], [7.666, 2.55, 9.262], [6.973, 4.601, 0.383], [3.789, 5.589, 1.558], [9.728, 1.309, 6.99], [1.902, 4.188, 0.095], [4.826, 2.848, 2.73], [0.405, 1.716, 9.541], [1.46, 2.106, 1.819], [4.593, 8.402, 0.713], [2.209, 7.948, 6.572], [7.022, 0.66, 7.028], [1.24, 6.541, 0.964], [10.122, 8.587, 5.64], [1.308, 9.672, 0.819], [7.051, 4.953, 8.179], [7.017, 7.755, 10.078]], "Si": [[7.829, 4.209, 9.421], [7.909, 6.006, 4.586], [10.203, 0.665, 8.448], [0.889, 3.163, 3.011], [4.463, 2.019, 4.075], [2.219, 5.246, 1.3], [3.644, 1.98, 8.072]], "Sr": [[5.66, 2.425, 0.534], [9.975, 3.925, 6.77], [2.974, 9.314, 9.422], [8.184, 6.615, 1.519], [7.869, 7.348, 7.814], [1.124, 6.665, 4.519], [9.508, 0.716, 1.337], [5.03, 6.124, 9.751], [1.492, 0.48, 5.62]]}}, "structure_relaxed_by_dft": {"cubic_cell_side_angstrom": 10.39, "positions_angstrom": {"Al": [[5.284, 7.052, 5.59], [6.2, 9.117, 0.493], [8.159, 3.223, 3.515], [7.366, 0.886, 8.786], [8.327, 1.114, 5.864], [2.778, 6.415, 7.267], [0.582, 8.321, 7.139], [5.519, 0.004, 6.292], [1.083, 8.166, 1.738], [6.93, 0.402, 3.363], [9.386, 8.983, 4.035], [1.759, 2.413, 0.015]], "Mg": [[4.038, 7.56, 2.42], [1.955, 0.088, 2.606], [5.647, 4.418, 6.904], [2.579, 3.602, 5.775], [0.737, 5.952, 9.4], [5.026, 4.75, 3.32]], "O": [[2.314, 2.333, 7.206], [9.331, 5.513, 5.103], [6.761, 6.016, 5.778], [4.486, 6.107, 6.903], [2.659, 6.615, 8.989], [6.181, 0.198, 9.851], [9.369, 4.757, 9.443], [2.346, 8.318, 2.944], [3.181, 1.029, 3.905], [4.757, 3.15, 8.161], [8.883, 0.025, 9.11], [0.894, 9.901, 7.981], [10.217, 7.204, 8.203], [9.97, 7.973, 2.589], [6.843, 9.673, 2.051], [4.697, 6.584, 4.004], [3.196, 1.649, 9.657], [1.178, 2.882, 4.553], [8.236, 2.711, 5.199], [5.624, 0.895, 4.594], [4.414, 3.31, 5.115], [1.665, 4.614, 2.712], [7.959, 7.486, 3.945], [7.303, 4.851, 3.476], [7.449, 1.892, 2.582], [4.217, 0.581, 7.349], [1.782, 5.199, 6.461], [5.596, 8.681, 6.14], [8.121, 10.273, 4.58], [9.707, 3.323, 2.671], [0.157, 10.375, 3.508], [7.689, 2.559, 9.27], [6.938, 4.594, 0.373], [3.781, 5.611, 1.55], [9.738, 1.312, 6.976], [1.92, 4.182, 0.075], [4.794, 2.833, 2.702], [0.405, 1.723, 9.515], [1.439, 2.094, 1.796], [4.588, 8.414, 0.717], [2.19, 7.926, 6.553], [7.029, 0.676, 7.034], [1.24, 6.525, 0.952], [10.108, 8.598, 5.637], [1.305, 9.642, 0.826], [7.071, 4.948, 8.179], [7.045, 7.744, 10.136]], "Si": [[7.827, 4.22, 9.436], [7.896, 6.016, 4.594], [10.217, 0.658, 8.43], [0.889, 3.163, 2.995], [4.44, 2.021, 4.056], [2.223, 5.238, 1.288], [3.649, 1.982, 8.057]], "Sr": [[5.652, 2.416, 0.519], [9.956, 3.93, 6.751], [2.957, 9.278, 9.42], [8.255, 6.532, 1.511], [7.891, 7.345, 7.851], [1.118, 6.665, 4.527], [9.507, 0.745, 1.331], [5.027, 6.149, 9.771], [1.48, 0.474, 5.595]]}}, "run_times": ["a learned potential's quench at 7 K/ps in LAMMPS, 4 melts to a run, 4 runs (403 atoms): 3,162 to 3,589 s each on 4 vCPUs (AMD EPYC, Intel Xeon).", "a learned potential's quench of 6 small cells in LAMMPS (81 atoms): 229 s on 4 vCPUs (AMD EPYC).", "r²SCAN relaxation, 6 runs (81 to 83 atoms): 19 to 75 s each on 16 vCPUs (AMD EPYC, Intel Xeon).", "r²SCAN single point, 6 runs (81 to 83 atoms): 5 to 15 s each on 16 vCPUs (AMD EPYC, Intel Xeon).", "HSE06 single point, 6 runs (81 to 83 atoms): 14 to 27 s each on 16 vCPUs (AMD EPYC, Intel Xeon)."]}